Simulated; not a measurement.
{"material": "Fd-3m YNi₂(110) on F-43m GaAs(110)", "family": "metals on semiconductors and insulators", "design": {"substrate": "GaAs", "film": "YNi2", "fit": 1}, "method": "One abrupt interface between two stoichiometric slabs in vacuum, at 0 K, with the film strained to the substrate. Indices are on the axes of each space group's standard setting. Each crystal was relaxed beforehand in r²SCAN+rVV10 in VASP. The learned potential PET-MAD ranked its faces and endings, and with D3 chose the arrangement, and but for magnetic metals and some other magnets set the film's thinning and inner displacements and each slab's far face, which DFT holds as they are. r²SCAN+rVV10 in our DFT code (PAW, 480 eV, dipole correction) relaxed up to 6 Å on each side of the interface, and the same atoms of each slab alone, for up to three pairs of endings. The values are those of the pair with the highest work of separation less the cost of its two cuts, which is the potential's less what the bare slabs gain in DFT. Band edges are those of the unstrained bulk crystals in HSE06, plus any spin–orbit shift from r²SCAN in VASP, lined up by the atoms' potentials in each slab's middle, and followed to the interface along any field there.", "check_against_measurements": {"summary": "The barriers were compared with published measurements on 249 pairs, whatever face was measured and with a pair's two barriers related by its measured gap, and were 0.45 eV off for electrons and 0.53 for holes (root mean square), with the largest misses on wide gaps. Their differences between two substrates under one metal beat predicting none, though for electrons only narrowly without the gaps of over 5 eV, but those between two metals on one substrate didn't: they were 0.44 eV off against 0.38, though 70% of those measured at 0.2 eV or more had the right sign. The works were compared with those of 62 pairs, mostly from liquid drops on ceramics or glass and then raised by 28% (the median by which the solid metals' calculated surface energies exceed their liquids' measured surface tensions), and were 0.76 J/m² too high on average, most of all on nitrides, SiC and diamond, and their differences were worse than predicting none (1.04 against 0.54 J/m²). The dipole is unchecked. Where two metals' barriers were calculated to differ by 0.65 eV or more, the measured difference was typically a third of that, so a ranking of metals is the calculation's, and may not hold in real contacts. The 25 electron barriers that were calculated at 0.6 eV or less, with 1.5 eV or more for holes, were 0.5 eV too low on average. About a fifth of the library was added after this comparison: most of its magnets, ordered alloys and semimetals, every crystal of over 24 atoms, and those with Pr, Nd or a noble gas. Eleven electron barriers with those metals, seven of them Cr's, were then 0.77 eV off, or 0.43 without Cr on BN, which was 2.2 eV too low. Three more were stopped unfinished.", "properties": {"electron barrier": {"bar": "missed, with an error in a change of substrate of 0.63 eV, against a bar of 0.40 and 1.31 for predicting no change", "least_change_taken_as_resolved": "0.65 eV"}, "hole barrier": {"bar": "missed, with an error in a change of substrate of 0.80 eV, against a bar of 0.40 and 1.71 for predicting no change", "least_change_taken_as_resolved": "0.8 eV"}}, "failed": {"a barrier's change between two metals on one substrate": "an error of 0.44 eV, against a bar of 0.40 and 0.38 for predicting no change", "work of separation": "an error in a change of 1.04 J/m², against a bar of 0.45 and 0.54 for predicting no change"}}, "known_limit": "Against measurements of liquid metals on crystals with a gap, this method's works of separation did worse than predicting no change. They are those of ideal, clean faces, and can be many times the measured ones, above all on diamond, SiC and nitrides. Our DFT code often warns that a k-mesh, which is shifted off Γ, lacks the crystal's symmetry. For 107 bulk crystals with that warning, the HSE06 gaps were within 0.1 eV of VASP's. Its effect on the slabs is untested.", "warnings": ["Nothing tests how far the two crystals would react in time, or whether this interface could be grown. Other faces, endings or oxygen contents can give very different values."], "caution": "Some of these results are doubtful; see the notes after them.", "substrate": {"formula": "GaAs", "space_group": "F-43m", "lattice_lengths_A": [5.65, 5.65, 5.65], "face": "(110)", "cells_in_the_ending": 1, "outer_planes_before_relaxing": "GaAs, GaAs at 2.0 Å", "on_the_relaxed_bare_face": "each element's outermost atom lies at a depth of 0.0 Å for As and 0.7 Å for Ga", "hse06_gap_eV": 1.31, "r2scan_rvv10_gap_without_spin_orbit_coupling_eV": 1.02, "spin_orbit_coupling_included": true, "bare_ionisation_energy_eV": 5.18, "bare_electron_affinity_eV": 3.87}, "film": {"formula": "YNi2", "space_group": "Fd-3m", "lattice_lengths_A": [7.101, 7.101, 7.101], "face": "(110)", "cells_in_the_ending": 1, "outer_planes_before_relaxing": "Ni₂, Y₂Ni₂ at 1.3 Å, Ni₂ at 2.5 Å", "on_the_relaxed_bare_face": "each element's outermost atom lies at a depth of 0.0 Å for Ni and 0.8 Å for Y", "note": "The lattice lengths are the unstrained crystal's, and the bare levels the strained film's.", "bare_work_function_eV": 4.13}, "fit": "2 cells of YNi₂(110) on 3 of GaAs(110), with [001] along [1-1-2], in 67.7 Å² and 132 atoms; the film is strained by −2.6% and −2.6% in the plane and +2.4% along its normal", "values": {"electron_barrier_eV": 0.86, "hole_barrier_eV": 0.45, "work_of_separation_J_per_m2": 2.57, "shortest_distance_across_A": 2.26, "interface_dipole_eV": -0.6}, "standard_errors": {}, "definitions": {"electron_barrier_eV": "The substrate's conduction edge less the Fermi level.", "hole_barrier_eV": "The Fermi level less the substrate's valence edge.", "work_of_separation_J_per_m2": "The energy to part the interface into two relaxed slabs, with the film still strained.", "shortest_distance_across_A": "The shortest distance between an atom of the substrate and one of the film.", "interface_dipole_eV": "How far joining raises the film's levels against the substrate's, from where a common vacuum level puts them."}, "search": ["the learned potential PET-MAD, with D3's dispersion, relaxed 32 placings of 3 pairs of endings, and has a work of separation of 2.60 J/m² for this one", "GaAs ends, before relaxing and in one cell of its face, in GaAs, GaAs at 2.0 Å", "YNi₂ ends, before relaxing and in one cell of its face, in Ni₂, Y₂Ni₂ at 1.3 Å, Ni₂ at 2.5 Å"], "other_endings": ["in the same DFT with YNi₂ ending in Ni, Y₂Ni₂ at 1.3 Å, Ni₂ at 2.5 Å (the cut goes through a plane of Ni₂, and leaves it partly filled, with Ni), which ranks 0.28 J/m² behind: electron barrier 0.85 eV, hole barrier 0.46 eV, dipole −0.96 eV and work of separation 2.25 J/m², with a bare work function of 3.76 eV for YNi₂ and Ni–Ga nearest across (its joined cell's furthest atom, of Y, moved 2.70 Å; less sure, for a rearranged joined cell and the start of a reaction or of mixing)", "in the same DFT with YNi₂ ending in Y₂Ni₂, Ni₂ at 1.3 Å, Y₂Ni₂ at 2.5 Å, which ranks 0.81 J/m² behind: electron barrier 0.81 eV, hole barrier 0.50 eV, dipole −1.52 eV and work of separation 1.79 J/m², with a bare work function of 3.16 eV for YNi₂ and Ni–As nearest across (its joined cell's furthest atom, of Ga, moved 0.63 Å)"], "bonding": "shortest distance across 2.26 Å (Ni–Ga, the film's atom first); contacts within 1.17 times their covalent radii and 0.7 Å of both atoms' shortest: Ni–Ga 8.9 per nm² at 2.26–2.69 Å, Ni–As 8.9 per nm² at 2.27–2.77 Å, Y–As 7.4 per nm² at 2.87–3.00 Å, Y–Ga 3.0 per nm² at 2.97–3.43 Å", "structure": {"cell_A": [[3.995, 5.65, 0.0], [-7.99, 5.65, 0.0], [0.0, 0.0, 50.4]], "symbols": "Ga As Ga As Ga As Ga As Ga As Ga As Ga As Ga As Ga As Ga As Ga As Ga As Ga As Ga As Ga As Ga As Ga As Ga As Ga As Ga As Ga As Ga As Ga As Ga As Ga As Ga As Ga As Ga As Ga As Ga As Ga As Ga As Ga As Ga As Ga As Ga As Y Y Ni Ni Ni Ni Y Y Ni Ni Ni Ni Y Y Ni Ni Ni Ni Y Y Ni Ni Ni Ni Y Y Ni Ni Ni Ni Y Y Ni Ni Ni Ni Y Y Ni Ni Ni Ni Y Y Ni Ni Ni Ni Y Y Ni Ni Ni Ni Y Y Ni Ni Ni Ni", "substrate_atoms": 72, "positions_from_the_learned_potential_A": [[-2.0, 8.07, 8.12], [-4.0, 6.88, 7.46], [-4.0, 5.66, 9.61], [-6.0, 4.25, 9.71], [-2.0, 8.46, 11.71], [-4.0, 7.04, 11.67], [-3.99, 5.65, 13.69], [-5.99, 4.24, 13.69], [-2.0, 8.47, 15.69], [-3.99, 7.06, 15.69], [-3.99, 5.65, 17.68], [-5.99, 4.24, 17.68], [-2.0, 8.47, 19.68], [-3.99, 7.06, 19.68], [-3.99, 5.65, 21.68], [-5.99, 4.24, 21.68], [-2.0, 8.47, 23.68], [-3.99, 7.06, 23.68], [-3.98, 5.65, 25.67], [-5.97, 4.24, 25.74], [-2.0, 8.59, 27.85], [-3.96, 7.09, 27.66], [-3.64, 5.91, 29.76], [-2.17, 9.26, 30.36], [-6.0, 8.07, 8.12], [-0.01, 1.23, 7.46], [-0.0, 0.01, 9.61], [1.99, 4.25, 9.71], [-5.99, 8.46, 11.71], [-0.0, 1.39, 11.67], [-7.99, 5.65, 13.69], [2.0, 4.24, 13.69], [2.0, 2.82, 15.69], [0.0, 1.41, 15.69], [0.0, 0.0, 17.68], [2.0, 4.24, 17.68], [2.0, 2.82, 19.68], [0.0, 1.41, 19.68], [-7.99, 5.65, 21.68], [2.0, 4.24, 21.68], [2.0, 2.82, 23.68], [0.0, 1.41, 23.68], [-7.96, 5.63, 25.65], [2.0, 4.25, 25.66], [1.93, 2.77, 27.58], [-0.02, 1.26, 27.7], [1.89, 6.48, 30.57], [1.84, 3.83, 29.8], [-2.0, 2.42, 8.12], [-0.01, 6.88, 7.46], [-0.0, 5.66, 9.61], [-2.0, 4.25, 9.71], [-2.0, 2.81, 11.71], [-0.0, 7.04, 11.67], [0.0, 5.65, 13.69], [-2.0, 4.24, 13.69], [-2.0, 2.82, 15.69], [0.0, 7.06, 15.69], [0.0, 5.65, 17.68], [-2.0, 4.24, 17.68], [-2.0, 2.82, 19.68], [0.0, 7.06, 19.68], [0.0, 5.65, 21.68], [-2.0, 4.24, 21.68], [-2.0, 2.82, 23.68], [0.0, 7.06, 23.68], [-0.02, 5.65, 25.65], [-2.0, 4.24, 25.64], [-1.95, 2.72, 27.53], [-0.04, 7.09, 27.61], [-0.37, 5.82, 29.66], [-1.96, 3.99, 29.6], [-3.27, 7.96, 42.94], [-6.56, 7.55, 42.94], [-0.92, 0.7, 42.49], [-6.92, 4.93, 42.49], [-4.98, 9.78, 41.56], [-4.85, 5.73, 41.56], [-7.39, 6.39, 40.18], [-2.45, 9.13, 40.17], [-4.92, 7.76, 40.28], [1.07, 3.52, 40.28], [-4.91, 5.65, 38.93], [-4.93, 9.86, 38.93], [-3.41, 7.77, 37.66], [-6.43, 7.74, 37.66], [-0.92, 0.7, 37.66], [-6.92, 4.93, 37.66], [-4.9, 9.92, 36.43], [-4.93, 5.65, 36.42], [-7.22, 6.63, 34.74], [-2.46, 9.17, 35.11], [-4.85, 7.81, 35.18], [1.08, 3.59, 35.18], [-4.81, 5.64, 33.93], [-4.9, 9.92, 33.95], [-3.88, 7.84, 32.38], [-7.01, 6.7, 30.4], [-0.91, 0.7, 32.62], [-6.87, 4.93, 32.77], [-4.45, 10.12, 31.13], [-5.0, 5.39, 31.51], [0.72, 5.13, 42.94], [-2.56, 4.73, 42.94], [-4.92, 3.52, 42.49], [-2.92, 2.1, 42.49], [-0.99, 6.96, 41.56], [-0.86, 2.91, 41.56], [-3.39, 3.56, 40.18], [1.55, 6.3, 40.17], [-0.92, 4.93, 40.28], [-2.92, 6.35, 40.28], [-0.91, 2.83, 38.93], [-0.93, 7.04, 38.93], [0.59, 4.95, 37.66], [-2.43, 4.91, 37.66], [-4.91, 3.52, 37.66], [-2.92, 2.11, 37.66], [-0.91, 7.04, 36.41], [-0.92, 2.79, 36.41], [-3.41, 3.54, 35.09], [1.57, 6.3, 35.05], [-0.94, 4.91, 35.13], [-2.91, 6.35, 35.16], [-1.02, 2.85, 33.86], [-1.0, 6.94, 33.89], [0.81, 4.42, 32.43], [-2.46, 4.94, 32.35], [-0.98, 9.1, 32.82], [0.95, 7.59, 32.66], [-1.15, 7.24, 31.43], [-1.16, 2.75, 31.4]], "relaxed_positions_A": [[-2.0, 8.07, 8.12], [-4.0, 6.88, 7.46], [-4.0, 5.66, 9.61], [-6.0, 4.25, 9.71], [-2.0, 8.46, 11.71], [-4.0, 7.04, 11.67], [-3.99, 5.65, 13.69], [-5.99, 4.24, 13.69], [-2.0, 8.47, 15.69], [-3.99, 7.06, 15.69], [-3.99, 5.65, 17.68], [-5.99, 4.24, 17.68], [-2.0, 8.47, 19.68], [-3.99, 7.06, 19.68], [-3.99, 5.65, 21.68], [-5.99, 4.24, 21.68], [-2.0, 8.47, 23.68], [-3.99, 7.06, 23.68], [-3.99, 5.65, 25.67], [-5.98, 4.22, 25.72], [-1.99, 8.59, 27.86], [-3.97, 7.09, 27.64], [-3.71, 5.9, 29.74], [-2.17, 9.26, 30.36], [-6.0, 8.07, 8.12], [-0.01, 1.23, 7.46], [-0.0, 0.01, 9.61], [1.99, 4.25, 9.71], [-5.99, 8.46, 11.71], [-0.0, 1.39, 11.67], [-7.99, 5.65, 13.69], [2.0, 4.24, 13.69], [2.0, 2.82, 15.69], [0.0, 1.41, 15.69], [0.0, 0.0, 17.68], [2.0, 4.24, 17.68], [2.0, 2.82, 19.68], [0.0, 1.41, 19.68], [-7.99, 5.65, 21.68], [2.0, 4.24, 21.68], [2.0, 2.82, 23.68], [0.0, 1.41, 23.68], [-7.96, 5.63, 25.65], [2.0, 4.25, 25.66], [1.92, 2.77, 27.6], [-0.02, 1.26, 27.69], [1.89, 6.51, 30.55], [1.78, 3.81, 29.85], [-2.0, 2.42, 8.12], [-0.01, 6.88, 7.46], [-0.0, 5.66, 9.61], [-2.0, 4.25, 9.71], [-2.0, 2.81, 11.71], [-0.0, 7.04, 11.67], [0.0, 5.65, 13.69], [-2.0, 4.24, 13.69], [-2.0, 2.82, 15.69], [0.0, 7.06, 15.69], [0.0, 5.65, 17.68], [-2.0, 4.24, 17.68], [-2.0, 2.82, 19.68], [0.0, 7.06, 19.68], [0.0, 5.65, 21.68], [-2.0, 4.24, 21.68], [-2.0, 2.82, 23.68], [0.0, 7.06, 23.68], [-0.02, 5.64, 25.65], [-2.0, 4.24, 25.64], [-1.95, 2.73, 27.53], [-0.03, 7.08, 27.6], [-0.39, 5.84, 29.67], [-1.98, 4.02, 29.59], [-3.28, 7.97, 42.98], [-6.56, 7.56, 42.98], [-0.92, 0.7, 42.52], [-6.92, 4.94, 42.53], [-4.98, 9.79, 41.59], [-4.85, 5.74, 41.59], [-7.39, 6.39, 40.21], [-2.45, 9.14, 40.21], [-4.92, 7.77, 40.32], [1.07, 3.53, 40.32], [-4.91, 5.66, 38.96], [-4.93, 9.87, 38.97], [-3.41, 7.78, 37.7], [-6.43, 7.75, 37.7], [-0.92, 0.7, 37.7], [-6.92, 4.94, 37.7], [-4.9, 9.92, 36.45], [-4.93, 5.66, 36.45], [-7.2, 6.68, 34.71], [-2.48, 9.2, 35.14], [-4.84, 7.82, 35.21], [1.09, 3.62, 35.2], [-4.81, 5.66, 33.94], [-4.9, 9.93, 33.95], [-3.85, 7.85, 32.39], [-7.04, 6.66, 30.38], [-0.9, 0.7, 32.63], [-6.87, 4.93, 32.78], [-4.46, 10.11, 31.15], [-5.01, 5.39, 31.52], [0.72, 5.14, 42.98], [-2.56, 4.74, 42.98], [-4.92, 3.53, 42.52], [-2.92, 2.11, 42.53], [-0.99, 6.97, 41.59], [-0.86, 2.92, 41.59], [-3.39, 3.57, 40.21], [1.54, 6.31, 40.21], [-0.92, 4.94, 40.32], [-2.92, 6.36, 40.32], [-0.91, 2.84, 38.96], [-0.93, 7.05, 38.97], [0.59, 4.96, 37.7], [-2.43, 4.92, 37.7], [-4.92, 3.53, 37.7], [-2.92, 2.12, 37.7], [-0.91, 7.05, 36.45], [-0.92, 2.8, 36.43], [-3.41, 3.56, 35.12], [1.6, 6.32, 35.09], [-0.94, 4.93, 35.16], [-2.9, 6.36, 35.18], [-1.0, 2.89, 33.85], [-0.98, 6.96, 33.93], [0.8, 4.5, 32.46], [-2.46, 4.94, 32.36], [-0.99, 9.11, 32.86], [0.98, 7.62, 32.71], [-1.09, 7.26, 31.47], [-1.13, 2.76, 31.39]], "largest_force_eV_per_A": 0.018}, "notes_on_the_results": {"warnings": ["The joined cell has rearranged, moving an atom of Ga in GaAs by 2.4 Å and an atom of Y in YNi₂ by 2.5 Å, and another search could end elsewhere.", "The crystals have begun to react or mix, and the values include that. These atoms have lost at least half of their shortest bonds to their own crystal, and are bonded to the other: 1 As of GaAs (from Ga to Ni), 1 Ga of GaAs (from As to Ni) and 1 Y of YNi₂ (from Ni to As)."]}, "run_times": ["structure search with the learned potential PET-MAD and D3 (132 atoms): 297 s on 16 vCPUs (Intel Xeon).", "r²SCAN+rVV10 potentials and edges of a bulk crystal in our DFT code (2 atoms): 9 s on 16 vCPUs (Intel Xeon).", "HSE06 band edges of a bulk crystal in our DFT code (2 atoms): 11 s on 16 vCPUs (Intel Xeon).", "r²SCAN+rVV10 relaxation of a slab in our DFT code, 7 runs (60 to 132 atoms): 45 to 489 s each on 16 vCPUs (AMD EPYC).", "r²SCAN+rVV10 single point of a slab in our DFT code, 3 runs (132 atoms): 245 to 782 s each on 60 vCPUs (Intel Xeon).", "r²SCAN+rVV10 single point of a slab in our DFT code, 4 runs (60 to 72 atoms): 64 to 130 s each on 16 vCPUs (AMD EPYC)."]}